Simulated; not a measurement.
{"formula": "Ca2Ru7O18", "space_group": "P-1", "property": "altermagnetism and spin splitting", "method": {"name": "r²SCAN", "program": "dft", "known_error": "Its classing of a given order agreed with a second analysis for all 137 antiferromagnets in our tests, so it is as sure as the calculated order and structure."}, "notes": ["The remaining notes are on the crystal's structure and ground state.", "r²SCAN can choose the wrong magnetic order, or give one to a crystal that really has none."], "caution": "The crystal's structure or ground state is in some doubt; see the notes after the results.", "values": {"is_altermagnet": false, "largest_spin_moment_within_a_sphere_μB": 1.22}, "structure": {"cell": {"a": 6.553, "b": 6.988, "c": 7.615, "alpha": 92.17, "beta": 95.2, "gamma": 116.11}, "sites": [["Ca", "2i", 0.3226, 0.6753, 0.0679], ["Ru", "1a", 0, 0, 0], ["Ru", "2i", 0.1629, 0.3786, 0.6946], ["Ru", "2i", 0.2111, 0.8834, 0.689], ["Ru", "2i", 0.3837, 0.2826, 0.381], ["O", "2i", 0.0472, 0.2706, 0.9132], ["O", "2i", 0.0884, 0.1298, 0.2467], ["O", "2i", 0.0963, 0.7589, 0.4584], ["O", "2i", 0.1087, 0.6101, 0.7875], ["O", "2i", 0.2742, 0.1658, 0.6024], ["O", "2i", 0.2982, 0.0256, 0.9271], ["O", "2i", 0.319, 0.5164, 0.4814], ["O", "2i", 0.4841, 0.5402, 0.8131], ["O", "2i", 0.4889, 0.0822, 0.3194]], "relaxed_in": "r²SCAN", "starting_structure": "a guess, made by putting other elements into another crystal's structure, and relaxing or resizing it with learned potentials"}, "ground_state": {"method": "r²SCAN", "program": "dft", "energy_above_hull_meV_per_atom": 48, "magnetic_order": "antiferromagnetic"}, "notes_on_the_results": {"notes": ["In the calculated order, spins are parallel out to 3.00 Å, and opposed in all of the Ru2–Ru4 pairs at 3.10 Å and in all of the Ru1–Ru3 pairs at 3.10 Å. An element's sites are numbered as they come in the structure. The real crystal's pattern can be another.", "It isn't an altermagnet, since a translation takes one spin's atoms to the other's, which makes the two spins' bands the same at every k-point. None of the orders that were searched is one.", "The remaining notes are on the crystal's structure and ground state.", "Against the structure on which the magnetic orders were first compared, the lowest one's relaxation strains the crystal by up to 1.5% and shifts atoms by up to 0.12 Å.", "Without a U, the gap in r²SCAN of a compound with moments on an open d shell can be several times too narrow.", "The ground state leaves out spin–orbit coupling, which is strong on Ru, and can change or remove the moments, and with them the order and any gap."]}}